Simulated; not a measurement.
{"series": "Cu clusters on β-Si₃N₄(10-10) with 4.5 NH₂ and 4.5 NH per nm²", "what_changes": "the number of atoms", "about": "These values are gathered from the members' own records, and the series may have further members that aren't given here. A pair of members is compared in the methods that have both. The methods disagree on it if two put it in opposite orders, each by more than any stated margin, and it's otherwise too close to tell if one is within that margin. Signs are counted likewise. A percentage is null where the mean size is within the margin. Agreement between methods doesn't show that they're right.", "quantities": [{"quantity": "heaped less flat, for the whole cluster (positive if flat is lower), in eV", "methods_and_checks": ["Slab DFT in our DFT code, on the lowest flat and heaped clusters that a search with learned potentials and DFT found. Each semilocal method relaxed those, and any hybrid's or VASP's values are single points. A positive binding is a gain. One that breaks or much stretches a bond of the slab counts as reacted, and is used only where no other was found, or where most clusters react. A cluster is heaped if an atom sits on top of others, or stands over 1.2 Å above one and clearly further from the slab, so an upright one counts. Any other is called flat, and can be tilted, puckered or even three-dimensional. Either may be a saddle. This method missed our own marks against measurements. In r²SCAN+rVV10, dimers' binding on metals had a median error of 47% (0.09 eV; always guessing the measured median gives 34%), too strong in 6 of 14, with the right sign in 10 of 11 changes over 0.1 eV. Lone atoms' binding, nearly all on metals, had a median error of 26% (0.53 eV; always guessing the measured median gives 15%), too strong in 21 of 26, with the right sign in 48 of 62 changes over 0.1 eV. Whether the flat cluster of six is the lower gave the observed wetting in 50 of 59 pairs, and wrongly said 'wets' in 9 and 'does not wet' in 0, while guessing that metals alone are wetted gets 50. No nitride, silica or passivated face was among these. The search can miss a form's lowest cluster, and the slab, its mesh or a sheet's cell can be too small. A search of twice the effort from another seed, on 25 random pairs whose surface mostly stays intact, ended over 0.1 eV lower for 8 of 129 structures and as much higher for 1 (by at most 1.2 eV, or 11% of that one's binding against free atoms). It found 6 forms that the first hadn't, and missed 3. With a denser mesh (and a metal one layer thicker) or a wider sheet, the binding per atom of 12 clusters of four against free atoms moved by at most 0.09 eV (2%). Heaped less flat moved by at most 0.11 eV (10% of its mean size), but for one case whose new search missed the lowest heap, by 2.0 eV."], "members": [{"member": "2 atoms", "note": "Its own record lists doubts.", "r²SCAN+rVV10": 0.22, "PBEsol": 0.22, "rev-vdW-DF2": 0.19, "HSE06+D3(BJ)": 0.08}, {"member": "3 atoms", "note": "Its own record lists doubts.", "r²SCAN+rVV10": -0.02, "PBEsol": -0.12, "rev-vdW-DF2": 0.05}, {"member": "4 atoms", "note": "Its heaped form reaches 1.0 Å deeper than the flat one, into the surface or a hollow of it, and so isn't a mound on top. Its own record lists doubts.", "r²SCAN+rVV10": 0.08, "PBEsol": 0.02, "rev-vdW-DF2": 0.14, "HSE06+D3(BJ)": 0.07}, {"member": "5 atoms", "note": "Its own record lists doubts.", "r²SCAN+rVV10": -0.15, "PBEsol": -0.22, "rev-vdW-DF2": -0.08}, {"member": "6 atoms", "note": "Its own record lists doubts.", "r²SCAN+rVV10": -0.33, "PBEsol": -0.43, "rev-vdW-DF2": -0.18, "HSE06+D3(BJ)": -0.07}], "agreement": {"margin": 0.05, "all methods": {"on_each_member's_sign": {"agree": 3, "disagree": 0, "too_close_to_tell": 2}, "on_each_pair's_order": {"agree": 9, "disagree": 0, "too_close_to_tell": 1}}, "PBEsol against r²SCAN+rVV10": {"on_each_member's_sign": {"agree": 3, "disagree": 0, "too_close_to_tell": 2}, "on_each_pair's_order": {"agree": 10, "disagree": 0}, "mean_difference": -0.066, "mean_absolute_difference_as_percent_of_the_mean_size": 41.2, "mean_absolute_difference_in_changes_between_members_as_percent_of_their_mean_size": 18.0}, "rev-vdW-DF2 against r²SCAN+rVV10": {"on_each_member's_sign": {"agree": 4, "disagree": 0, "too_close_to_tell": 1}, "on_each_pair's_order": {"agree": 9, "disagree": 0, "too_close_to_tell": 1}, "mean_difference": 0.064, "mean_absolute_difference_as_percent_of_the_mean_size": 47.5, "mean_absolute_difference_in_changes_between_members_as_percent_of_their_mean_size": 27.8}, "HSE06+D3(BJ) against r²SCAN+rVV10": {"on_each_member's_sign": {"agree": 3, "disagree": 0}, "on_each_pair's_order": {"agree": 2, "disagree": 0, "too_close_to_tell": 1}, "mean_difference": 0.0367, "mean_absolute_difference_as_percent_of_the_mean_size": 65.1, "mean_absolute_difference_in_changes_between_members_as_percent_of_their_mean_size": 72.7}}}, {"quantity": "binding of the last atom, against a lone adatom, in eV", "methods_and_checks": ["Slab DFT in our DFT code, on the lowest flat and heaped clusters that a search with learned potentials and DFT found. Each semilocal method relaxed those, and any hybrid's or VASP's values are single points. A positive binding is a gain. One that breaks or much stretches a bond of the slab counts as reacted, and is used only where no other was found, or where most clusters react. A cluster is heaped if an atom sits on top of others, or stands over 1.2 Å above one and clearly further from the slab, so an upright one counts. Any other is called flat, and can be tilted, puckered or even three-dimensional. Either may be a saddle. This method missed our own marks against measurements. In r²SCAN+rVV10, dimers' binding on metals had a median error of 47% (0.09 eV; always guessing the measured median gives 34%), too strong in 6 of 14, with the right sign in 10 of 11 changes over 0.1 eV. Lone atoms' binding, nearly all on metals, had a median error of 26% (0.53 eV; always guessing the measured median gives 15%), too strong in 21 of 26, with the right sign in 48 of 62 changes over 0.1 eV. Whether the flat cluster of six is the lower gave the observed wetting in 50 of 59 pairs, and wrongly said 'wets' in 9 and 'does not wet' in 0, while guessing that metals alone are wetted gets 50. No nitride, silica or passivated face was among these. The search can miss a form's lowest cluster, and the slab, its mesh or a sheet's cell can be too small. A search of twice the effort from another seed, on 25 random pairs whose surface mostly stays intact, ended over 0.1 eV lower for 8 of 129 structures and as much higher for 1 (by at most 1.2 eV, or 11% of that one's binding against free atoms). It found 6 forms that the first hadn't, and missed 3. With a denser mesh (and a metal one layer thicker) or a wider sheet, the binding per atom of 12 clusters of four against free atoms moved by at most 0.09 eV (2%). Heaped less flat moved by at most 0.11 eV (10% of its mean size), but for one case whose new search missed the lowest heap, by 2.0 eV."], "members": [{"member": "2 atoms", "note": "Its own record lists doubts.", "r²SCAN+rVV10": 1.95, "PBEsol": 2.19, "rev-vdW-DF2": 1.99, "HSE06+D3(BJ)": 1.87}, {"member": "3 atoms", "note": "Its own record lists doubts.", "r²SCAN+rVV10": 1.17, "PBEsol": 1.26, "rev-vdW-DF2": 1.02}, {"member": "4 atoms", "note": "Its heaped form reaches 1.0 Å deeper than the flat one, into the surface or a hollow of it, and so isn't a mound on top. Its own record lists doubts.", "r²SCAN+rVV10": 1.69, "PBEsol": 1.78, "rev-vdW-DF2": 1.81}, {"member": "5 atoms", "note": "Its own record lists doubts.", "r²SCAN+rVV10": 1.67, "PBEsol": 1.89, "rev-vdW-DF2": 1.23}, {"member": "6 atoms", "note": "Its own record lists doubts.", "r²SCAN+rVV10": 1.99, "PBEsol": 2.14, "rev-vdW-DF2": 1.88}], "agreement": {"margin": 0.05, "all methods": {"on_each_member's_sign": {"agree": 5, "disagree": 0}, "on_each_pair's_order": {"agree": 8, "disagree": 1, "too_close_to_tell": 1}}, "PBEsol against r²SCAN+rVV10": {"on_each_member's_sign": {"agree": 5, "disagree": 0}, "on_each_pair's_order": {"agree": 8, "disagree": 0, "too_close_to_tell": 2}, "mean_difference": 0.158, "mean_absolute_difference_as_percent_of_the_mean_size": 9.3, "mean_absolute_difference_in_changes_between_members_as_percent_of_their_mean_size": 22.4}, "rev-vdW-DF2 against r²SCAN+rVV10": {"on_each_member's_sign": {"agree": 5, "disagree": 0}, "on_each_pair's_order": {"agree": 8, "disagree": 0, "too_close_to_tell": 2}, "mean_difference": -0.108, "mean_absolute_difference_as_percent_of_the_mean_size": 10.2, "mean_absolute_difference_in_changes_between_members_as_percent_of_their_mean_size": 68.2}}}, {"quantity": "energy per atom over the bulk metal, in eV", "methods_and_checks": ["Slab DFT in our DFT code, on the lowest flat and heaped clusters that a search with learned potentials and DFT found. Each semilocal method relaxed those, and any hybrid's or VASP's values are single points. A positive binding is a gain. One that breaks or much stretches a bond of the slab counts as reacted, and is used only where no other was found, or where most clusters react. A cluster is heaped if an atom sits on top of others, or stands over 1.2 Å above one and clearly further from the slab, so an upright one counts. Any other is called flat, and can be tilted, puckered or even three-dimensional. Either may be a saddle. This method missed our own marks against measurements. In r²SCAN+rVV10, dimers' binding on metals had a median error of 47% (0.09 eV; always guessing the measured median gives 34%), too strong in 6 of 14, with the right sign in 10 of 11 changes over 0.1 eV. Lone atoms' binding, nearly all on metals, had a median error of 26% (0.53 eV; always guessing the measured median gives 15%), too strong in 21 of 26, with the right sign in 48 of 62 changes over 0.1 eV. Whether the flat cluster of six is the lower gave the observed wetting in 50 of 59 pairs, and wrongly said 'wets' in 9 and 'does not wet' in 0, while guessing that metals alone are wetted gets 50. No nitride, silica or passivated face was among these. The search can miss a form's lowest cluster, and the slab, its mesh or a sheet's cell can be too small. A search of twice the effort from another seed, on 25 random pairs whose surface mostly stays intact, ended over 0.1 eV lower for 8 of 129 structures and as much higher for 1 (by at most 1.2 eV, or 11% of that one's binding against free atoms). It found 6 forms that the first hadn't, and missed 3. With a denser mesh (and a metal one layer thicker) or a wider sheet, the binding per atom of 12 clusters of four against free atoms moved by at most 0.09 eV (2%). Heaped less flat moved by at most 0.11 eV (10% of its mean size), but for one case whose new search missed the lowest heap, by 2.0 eV."], "members": [{"member": "2 atoms", "note": "Its own record lists doubts.", "r²SCAN+rVV10": 1.89, "PBEsol": 1.84, "rev-vdW-DF2": 1.58}, {"member": "3 atoms", "note": "Its own record lists doubts.", "r²SCAN+rVV10": 1.83, "PBEsol": 1.79, "rev-vdW-DF2": 1.57}, {"member": "4 atoms", "note": "Its heaped form reaches 1.0 Å deeper than the flat one, into the surface or a hollow of it, and so isn't a mound on top. Its own record lists doubts.", "r²SCAN+rVV10": 1.67, "PBEsol": 1.63, "rev-vdW-DF2": 1.36}, {"member": "5 atoms", "note": "Its own record lists doubts.", "r²SCAN+rVV10": 1.57, "PBEsol": 1.51, "rev-vdW-DF2": 1.36}, {"member": "6 atoms", "note": "Its own record lists doubts.", "r²SCAN+rVV10": 1.46, "PBEsol": 1.39, "rev-vdW-DF2": 1.25}], "agreement": {"margin": 0.04, "all methods": {"on_each_member's_sign": {"agree": 5, "disagree": 0}, "on_each_pair's_order": {"agree": 8, "disagree": 0, "too_close_to_tell": 2}}, "PBEsol against r²SCAN+rVV10": {"on_each_member's_sign": {"agree": 5, "disagree": 0}, "on_each_pair's_order": {"agree": 10, "disagree": 0}, "mean_difference": -0.052, "mean_absolute_difference_as_percent_of_the_mean_size": 3.1, "mean_absolute_difference_in_changes_between_members_as_percent_of_their_mean_size": 7.1}, "rev-vdW-DF2 against r²SCAN+rVV10": {"on_each_member's_sign": {"agree": 5, "disagree": 0}, "on_each_pair's_order": {"agree": 8, "disagree": 0, "too_close_to_tell": 2}, "mean_difference": -0.26, "mean_absolute_difference_as_percent_of_the_mean_size": 15.4, "mean_absolute_difference_in_changes_between_members_as_percent_of_their_mean_size": 26.8}}}]}